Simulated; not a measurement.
{"series": "Adsorption of the compounds MCp2 on TiN(111), with a full layer of NH in the places of the next N", "what_changes": "the central atom M", "about": "These values are gathered from the members' own records, and the series may have further members that aren't given here. A pair of members is compared in the methods that have both. The methods disagree on it if two put it in opposite orders, each by more than any stated margin, and it's otherwise too close to tell if one is within that margin. Signs are counted likewise. A percentage is null where the mean size is within the margin. Agreement between methods doesn't show that they're right.", "quantities": [{"quantity": "adsorption energy, in eV", "methods_and_checks": ["Plane-wave PAW DFT, with one adsorbate in a periodic slab's cell. A learned potential proposed the poses, r²SCAN+rVV10 relaxed the best, and the other functionals took its lowest structure, which they relaxed again on metals and left as it was elsewhere, so another form may be lower in them. Each value is for the lowest structure found in which the adsorbate stays whole, counted from the clean slab and the free adsorbate, and is negative for binding. A member that reacted in every start, or in effect in its lowest structure, is missing. Reactions weren't searched for and no barrier was calculated, so a member with no remark on a lower product may be only metastable too. Members can also differ in their cell, as each one's coverage shows, and unlike surfaces in their slab's thickness and in how fully they're ended."], "members": [{"member": "MgCp2", "note": "1.1 per nm²; no bond to the surface; its class is unchecked against measurements", "r²SCAN+rVV10": -0.57, "rev-vdW-DF2": -0.48, "vdW-DF2": -0.5}, {"member": "CoCp2", "note": "1.1 per nm²; no bond to the surface; its class is unchecked against measurements", "r²SCAN+rVV10": -0.6, "rev-vdW-DF2": -0.48, "vdW-DF2": -0.5}, {"member": "NiCp2", "note": "1.1 per nm²; no bond to the surface; its class is unchecked against measurements", "r²SCAN+rVV10": -0.6, "rev-vdW-DF2": -0.5, "vdW-DF2": -0.51}, {"member": "RuCp2", "note": "1.1 per nm²; no bond to the surface; its class is unchecked against measurements", "r²SCAN+rVV10": -0.63, "rev-vdW-DF2": -0.51, "vdW-DF2": -0.52}], "agreement": {"margin": 0.05, "all methods": {"on_each_member's_sign": {"agree": 4, "disagree": 0}, "on_each_pair's_order": {"agree": 0, "disagree": 0, "too_close_to_tell": 6}}, "rev-vdW-DF2 against r²SCAN+rVV10": {"on_each_member's_sign": {"agree": 4, "disagree": 0}, "on_each_pair's_order": {"agree": 0, "disagree": 0, "too_close_to_tell": 6}, "mean_difference": 0.107, "mean_absolute_difference_as_percent_of_the_mean_size": 17.9, "mean_absolute_difference_in_changes_between_members_as_percent_of_their_mean_size": null}, "vdW-DF2 against r²SCAN+rVV10": {"on_each_member's_sign": {"agree": 4, "disagree": 0}, "on_each_pair's_order": {"agree": 0, "disagree": 0, "too_close_to_tell": 6}, "mean_difference": 0.0925, "mean_absolute_difference_as_percent_of_the_mean_size": 15.4, "mean_absolute_difference_in_changes_between_members_as_percent_of_their_mean_size": null}}}]}